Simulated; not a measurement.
{"formula": "Fr2LiGdI6", "space_group": "Fm-3m", "property": "refractive index and optical absorption", "method": {"name": "r²SCAN+rVV10 by independent particles, moved to HSE06's gap, without excitons, local fields, phonons or spin–orbit coupling", "program": "dft", "known_error": "We have no test on magnets, and in our tests on 54 other crystals with direct gaps over 1.2 eV, it missed the refractive index measured below the gap by 3% on average."}, "notes": ["In a magnet one shift for all transitions is crude, and those within an ion's own shell, which colour many such crystals, are missing. If p, d or f levels of I form a band edge, spin–orbit coupling mixes them, which can brighten a weak or forbidden transition, though not one that parity forbids. r²SCAN+rVV10 misplaces the f levels of Gd, so the transitions from or to them are unreliable.", "Spin–orbit coupling, which is left out, narrows the band gap by an estimated 0.36 eV, and may move the onsets by as much.", "The onsets share the error of HSE06's gap. In our tests on 150 semiconductors to which it gave 1 to 4 eV, HSE06 missed the measured gap by 0.3 eV on average, and was up to about 1 eV too narrow in ionic ones.", "The remaining notes are on the crystal's structure and ground state.", "Nearly all the compounds of Fr from which the hull is built are copies of like elements' compounds, so a missing competing phase is likelier than usual.", "The gap of a halide in r²SCAN+rVV10 is typically 25 to 35% too narrow, by our tests.", "With spin–orbit coupling a gap in r²SCAN+rVV10 is usually too narrow, so it needn't be nearer the real one than the gap without.", "r²SCAN+rVV10 can choose the wrong magnetic order, or give one to a crystal that really has none."], "caution": "The crystal's structure or ground state is in some doubt; see the notes after the results.", "values": {"refractive_index_at_long_wavelengths": 1.92, "electronic_permittivity": 3.67, "refractive_index_at_589_nm": 1.97, "abbe_number": 24, "onset_of_direct_absorption_at_1_per_μm_eV": 3.88, "onset_above_band_gap_eV": 0.07, "onset_of_direct_absorption_at_10_per_μm_eV": 4.85, "direct_absorption_at_589_nm_per_μm": 0, "efficiency_of_an_ideal_solar_cell_0.5_μm_thick_by_direct_absorption_percent": 0.1}, "structure": {"cell": {"a": 11.939}, "sites": [["Fr", "8c", 0.25, 0.25, 0.25], ["Li", "4a", 0, 0, 0], ["Gd", "4b", 0.5, 0.5, 0.5], ["I", "24e", 0.2467, 0, 0]], "relaxed_in": "r²SCAN+rVV10", "starting_structure": "a guess, made by putting other elements into another crystal's structure, with its cell estimated from like compounds, by learned potentials and a fit to DFT's volumes"}, "ground_state": {"method": "r²SCAN+rVV10", "program": "dft", "energy_above_hull_meV_per_atom": 0, "magnetic_order": "ferromagnetic", "kind_of_order_is_decided_in_this_method": false}, "notes_on_the_results": {"notes": ["Every transition is moved up by 1.27 eV, which makes the least direct gap 3.80 eV, as in HSE06. That is also its band gap.", "The transition across r²SCAN+rVV10's least direct gap, at Γ, is forbidden or nearly so: its Kane energy 2|p|²/m is under 0.01 eV. The first transition at that point whose mean Kane energy is 1 eV or more lies 0.92 eV higher.", "Up to 11 eV, the mean ε₂, smoothed by 0.1 eV, has peaks of 2.8 at 5.1 eV, 3.1 at 5.9 eV and 6.8 at 8.1 eV.", "The remaining notes are on the crystal's structure and ground state.", "The magnetic order is undecided, since the lowest states are too close to rank with confidence. The spins lie 8.4 Å or more apart and hardly couple, so they would be paramagnetic at all but the lowest temperatures."]}, "run_times": {"this_property": ["HSE06 single point with band energies (10 atoms, 16 k-points, bands at 2 k-points, spin-polarised): 33 s on 32 vCPUs (Intel Xeon).", "r²SCAN+rVV10 single point with independent-particle optics, 2 runs (10 atoms, 128 k-points, spin-polarised): 3.0 min (1 k-point for the optics, 40 empty bands) and 19 min (83 empty bands, k·p interpolation between the k-points) on 4 vCPUs (Intel Xeon).", "Together these used 1.7 vCPU-hours."]}}